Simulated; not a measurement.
{"formula": "LiSr2AtO6", "space_group": "C2/m", "property": "orbital make-up of the electronic states", "method": {"name": "r²SCAN, with Löwdin's projections of the states", "program": "our DFT code", "known_error": "In our tests on 61 crystals, our DFT code and VASP agreed within 0.05 eV on a centre and 1 point on a share nine times in ten, but another choice of orbitals often changes a share by 10 to 60% of itself, and typically moves a centre by 0.1 eV, or by 0.3 for an early metal's d and 0.7 for a metal's p."}, "notes": ["Our DFT code projects the states on free atoms' orbitals, made orthogonal by Löwdin's method, and our own script averages over energy, so counts and shares are approximate.", "A shell's centre is the mean energy of the middle 80% of its filled states, over all its element's atoms, and its marks are the means around their 10% and 90% points. Its count includes its share of the bonds, so a formally empty shell has one too.", "What a shell has below the lowest energy that is counted, as in the 2s bands of N, O and F, is left out, so its count can be short.", "Energies are from the valence-band top, and states are counted down to −12 eV. A shell may have gaps between its marks, so its centre is a mean and needn't be a level. Weight in a distant band can pull a mark far out, and the centre too.", "The shares of the highest filled and the lowest empty state are means over any states that are degenerate with them. Those within 0.3 eV can differ, since a flatter band nearby can outweigh that state.", "The rest of the states lies in shells that aren't named, such as most elements' outer s, or in no orbital, as between the atoms. Most metals' empty p shells aren't projected on, so their neighbours' counts and shares take in part of that weight.", "The empty d shell of Sr is projected on for the shares, and not for the counts.", "The d shell of Sr is wide enough to take in part of the neighbours' states, so its weight in the filled states can be too high.", "These states are calculated without spin–orbit coupling, which would split At 6p.", "The remaining notes are on the crystal's structure and ground state.", "Nearly all the compounds of At from which the hull is built are copies of like elements' compounds, so a missing competing phase is likelier than usual.", "Spin–orbit coupling, left out unless a result names it, is strong in At. In our r²SCAN tests it raised four astatides' formation energies by 0.2 eV per At atom, lowered KAtF₄'s by as much, and narrowed the astatides' gaps by up to 0.9 eV.", "The gap in r²SCAN is typically 20 to 30% too narrow, by our tests."], "structure": {"cell": {"a": 9.92, "b": 5.703, "c": 5.793, "beta": 125.48}, "sites": [["Li", "2a", 0, 0, 0], ["Sr", "4i", 0.2507, 0, 0.7451], ["At", "2d", 0, 0.5, 0.5], ["O", "4i", 0.2597, 0, 0.1898], ["O", "8j", 0.0379, 0.2558, 0.2993]], "relaxed_in": "r²SCAN", "starting_structure": "a guess, made by putting other elements into another crystal's structure, with its cell estimated from like compounds, by learned potentials and a fit to DFT's volumes"}, "values": {"filled_shells": {"At 6p": {"electrons_per_atom": 1.5, "centre_eV": -5.09, "lower_mark_eV": -5.4, "upper_mark_eV": -4.6}, "O 2p": {"electrons_per_atom": 5.1, "centre_eV": -1.64, "lower_mark_eV": -4.5, "upper_mark_eV": -0.4}}, "shares_within_0.3_eV_of_the_valence_band_top_percent": {"O 2p": 96, "Sr 4d": 2, "the rest": 1}, "shares_within_0.3_eV_of_the_conduction_band_bottom_percent": {"O 2p": 67, "Sr 4d": 1, "the rest": 32}, "shares_of_the_highest_filled_state_percent": {"O 2p": 97, "Sr 4d": 3, "the rest": 1}, "shares_of_the_lowest_empty_state_percent": {"O 2p": 64, "Sr 4d": 1, "the rest": 35}}, "ground_state": {"method": "r²SCAN", "program": "our DFT code", "energy_above_hull_meV_per_atom": 0, "magnetic_order": "none"}, "notes_on_the_results": {"notes": ["The remaining notes are on the crystal's structure and ground state.", "The crystal's relaxation began in space group P-1 with 10 atoms in the primitive cell, and ended within 0.03 Å of the higher symmetry of space group C2/m."]}, "run_times": {"this_property": ["Our DFT code, r²SCAN single point with density of states, 2 runs (10 atoms, 6×6×6 k-mesh, 12×12×12 k-mesh for the density of states): 33 to 62 s each on 16 vCPUs (Intel Xeon).", "Of these, the runs added for the analysis of the shells (methods run: r²SCAN) used 17 vCPU-minutes.", "Of these, the runs added for the analysis of the band edges (methods run: r²SCAN) used 8.8 vCPU-minutes.", "A calculation may also rest on runs that weren't added for it."]}}